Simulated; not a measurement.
{"material": "Pnnm InS(100) on I4₁/amd TiO₂(101)", "family": "junctions of semiconductors and insulators", "design": {"substrate": "TiO2 I4_1/amd", "film": "InS", "fit": 1}, "method": "One abrupt interface between two stoichiometric slabs in vacuum, at 0 K, with the film strained to the substrate. Indices are on the axes of each space group's standard setting. Each crystal was relaxed beforehand in r²SCAN+rVV10 in VASP. The learned potential PET-MAD ranked its faces and endings, and with D3 chose the arrangement, and but for magnetic metals and some other magnets set the film's thinning and inner displacements and each slab's far face, which DFT holds as they are. r²SCAN+rVV10 in our DFT code (PAW, 480 eV, dipole correction) relaxed up to 6 Å on each side of the interface, and the same atoms of each slab alone, for up to three pairs of endings. The values are those of the pair with the highest work of separation less the cost of its two cuts, which is the potential's less what the bare slabs gain in DFT. Band edges are those of the unstrained bulk crystals in HSE06, plus any spin–orbit shift from r²SCAN in VASP, lined up by the atoms' potentials in each slab's middle, and followed to the interface along any field there.", "check_against_measurements": {"summary": "The valence offsets were compared with published measurements on 103 pairs, whatever face was measured, and the conduction offsets on 40, many of them derived from measured gaps. They were 0.91 and 0.93 eV off (root mean square). Half of the valence offsets were within 0.38 eV, but 19 missed by over 1 eV, and the worst by 3.9 eV. Sorted afterwards, those with a face that is said to be made neutral by a partly filled plane, or with a warning of a field, did no better than predicting no change, and those with a gap of over 6 eV were about 1.2 eV off. The work and the dipole are unchecked. About a fifth of the library was added after this comparison: most of its magnets, ordered alloys and semimetals, every crystal of over 24 atoms, and those with Pr, Nd or a noble gas.", "properties": {"valence offset": {"bar": "missed, with a mean error in a change of 0.92 eV, against a bar of 0.35 and 1.76 for predicting no change", "least_change_taken_as_resolved": "0.95 eV"}, "conduction offset": {"bar": "missed, with a mean error in a change of 0.70 eV, against a bar of 0.35 and 1.42 for predicting no change", "least_change_taken_as_resolved": "0.95 eV"}}}, "known_limit": "Our DFT code often warns that a k-mesh, which is shifted off Γ, lacks the crystal's symmetry. For 107 bulk crystals with that warning, the HSE06 gaps were within 0.1 eV of VASP's. Its effect on the slabs is untested.", "warnings": ["Nothing tests how far the two crystals would react in time, or whether this interface could be grown. Other faces, endings or oxygen contents can give very different values."], "caution": "Some of these results are doubtful; see the notes after them.", "substrate": {"formula": "TiO2", "space_group": "I4_1/amd", "lattice_lengths_A": [3.785, 3.785, 9.516], "face": "(101)", "cells_in_the_ending": 1, "outer_planes_before_relaxing": "O, TiO at 0.8 Å, TiO at 1.5 Å, O at 2.3 Å", "on_the_relaxed_bare_face": "each element's outermost atom lies at a depth of 0.0 Å for O and 0.8 Å for Ti", "hse06_gap_eV": 3.59, "r2scan_rvv10_gap_without_spin_orbit_coupling_eV": 2.48, "spin_orbit_coupling_included": false, "bare_ionisation_energy_eV": 8.53, "bare_electron_affinity_eV": 4.94}, "film": {"formula": "InS", "space_group": "Pnnm", "lattice_lengths_A": [4.488, 10.7, 3.954], "face": "(100)", "cells_in_the_ending": 1, "outer_planes_before_relaxing": "S, In at 1.6 Å, S at 2.2 Å, In at 2.7 Å (the cut goes through a plane of S₂, and leaves it partly filled, with S)", "on_the_relaxed_bare_face": "each element's outermost atom lies at a depth of 0.0 Å for S and 1.4 Å for In", "note": "The lattice lengths are the unstrained crystal's, and the bare levels the strained film's.", "hse06_gap_eV": 1.89, "r2scan_rvv10_gap_without_spin_orbit_coupling_eV": 1.48, "spin_orbit_coupling_included": true, "bare_ionisation_energy_eV": 7.73, "bare_electron_affinity_eV": 5.85}, "fit": "1 cell of InS(100) on 2 of TiO₂(101), with [001] along [010], in 38.8 Å² and 112 atoms; the film is strained by −4.3% and −4.3% in the plane and +7.8% along its normal", "values": {"valence_offset_eV": 0.1, "conduction_offset_eV": -1.61, "work_of_separation_J_per_m2": 0.29, "shortest_distance_across_A": 2.74, "interface_dipole_eV": -0.7, "alignment": "between types I and II, as the two valence edges are nearly level"}, "standard_errors": {}, "definitions": {"valence_offset_eV": "The film's valence edge less the substrate's.", "conduction_offset_eV": "The film's conduction edge less the substrate's.", "work_of_separation_J_per_m2": "The energy to part the interface into two relaxed slabs, with the film still strained.", "shortest_distance_across_A": "The shortest distance between an atom of the substrate and one of the film.", "interface_dipole_eV": "How far joining raises the film's levels against the substrate's, from where a common vacuum level puts them."}, "search": ["the learned potential PET-MAD, with D3's dispersion, relaxed 32 placings, and has a work of separation of 0.31 J/m² for this one", "TiO₂ ends, before relaxing and in one cell of its face, in O, TiO at 0.8 Å, TiO at 1.5 Å, O at 2.3 Å", "InS ends, before relaxing and in one cell of its face, in S, In at 1.6 Å, S at 2.2 Å, In at 2.7 Å (the cut goes through a plane of S₂, and leaves it partly filled, with S)"], "other_endings": [], "bonding": "shortest distance across 2.74 Å (S–Ti, the film's atom first); contacts within 1.17 times their covalent radii and 0.7 Å of both atoms' shortest: S–Ti 2.6 per nm² at 2.74 Å", "structure": {"cell_A": [[3.785, 0.0, 0.0], [0.0, 10.242, 0.0], [0.0, 0.0, 61.44]], "symbols": "O Ti O O Ti O O Ti O O Ti O O Ti O O Ti O O Ti O O Ti O O Ti O O Ti O O Ti O O Ti O O Ti O O Ti O O Ti O O Ti O O Ti O O Ti O O Ti O O Ti O O Ti O O Ti O O Ti O O Ti O S In S In In S S In In S S In In S S In In S S In In S S In In S S In In S S In In S S In In S In S", "substrate_atoms": 72, "positions_from_the_learned_potential_A": [[3.78, 0.95, 6.58], [3.78, 2.56, 7.43], [1.89, 3.06, 7.21], [3.78, 4.52, 7.98], [1.88, 4.89, 8.0], [3.78, 1.63, 8.94], [1.89, 4.5, 10.04], [0.0, 1.14, 10.83], [1.89, 1.54, 10.96], [3.79, 3.02, 11.52], [1.89, 3.39, 11.66], [3.79, 0.11, 12.4], [1.89, 3.05, 13.57], [1.89, 4.9, 14.3], [1.89, 0.14, 14.45], [3.79, 1.62, 15.03], [1.89, 1.99, 15.18], [1.89, 3.83, 15.91], [1.89, 1.65, 17.08], [1.89, 3.5, 17.82], [3.79, 3.86, 17.96], [3.79, 0.22, 18.55], [1.89, 0.59, 18.7], [1.89, 2.43, 19.43], [1.89, 0.25, 20.6], [1.89, 2.1, 21.33], [0.0, 2.46, 21.44], [1.9, 3.94, 22.03], [0.02, 4.33, 22.15], [1.9, 1.0, 22.95], [3.78, 3.86, 24.03], [1.9, 0.6, 25.01], [0.0, 1.0, 25.03], [1.9, 2.46, 25.8], [3.78, 2.96, 25.56], [0.0, 4.58, 26.39], [1.89, 6.07, 6.58], [1.89, 7.68, 7.43], [3.78, 8.18, 7.21], [1.89, 9.64, 7.98], [3.78, 10.01, 8.0], [1.89, 6.75, 8.94], [3.78, 9.62, 10.04], [1.9, 6.26, 10.83], [0.0, 6.66, 10.96], [1.89, 8.14, 11.52], [3.79, 8.51, 11.66], [1.89, 5.23, 12.4], [3.79, 8.17, 13.57], [3.79, 10.02, 14.3], [3.79, 5.26, 14.45], [1.89, 6.74, 15.03], [3.79, 7.11, 15.18], [3.79, 8.95, 15.91], [3.79, 6.77, 17.08], [3.79, 8.62, 17.82], [1.89, 8.99, 17.96], [1.89, 5.34, 18.55], [3.79, 5.71, 18.7], [3.79, 7.55, 19.43], [3.79, 5.38, 20.6], [3.79, 7.22, 21.33], [1.89, 7.58, 21.45], [0.0, 9.06, 22.06], [1.9, 9.46, 22.2], [0.0, 6.1, 22.93], [1.9, 9.02, 24.09], [0.0, 5.74, 24.94], [1.9, 6.11, 24.95], [0.0, 7.58, 25.69], [1.9, 8.05, 25.65], [1.9, 9.7, 26.45], [0.01, 2.2, 54.86], [1.9, 2.37, 53.42], [1.89, 4.67, 52.23], [1.94, 0.38, 51.39], [0.0, 4.82, 50.63], [0.04, 9.23, 50.48], [0.0, 2.43, 49.67], [3.78, 7.12, 49.09], [1.89, 2.18, 48.0], [1.89, 7.62, 47.48], [1.89, 4.55, 47.27], [1.9, 9.99, 46.71], [0.0, 4.87, 45.62], [0.01, 9.67, 45.05], [0.0, 2.5, 44.85], [3.78, 7.29, 44.29], [1.9, 2.17, 43.19], [1.89, 7.62, 42.64], [1.89, 4.55, 42.43], [1.9, 9.99, 41.87], [0.0, 4.87, 40.78], [0.01, 9.67, 40.22], [0.0, 2.5, 40.01], [3.78, 7.29, 39.45], [1.9, 2.17, 38.36], [1.89, 7.62, 37.8], [1.89, 4.55, 37.6], [1.9, 9.99, 37.03], [0.0, 4.87, 35.94], [0.01, 9.69, 35.37], [0.0, 2.6, 34.93], [0.01, 7.31, 34.65], [1.9, 2.03, 33.38], [1.9, 7.45, 32.96], [1.88, 3.74, 31.53], [1.9, 9.85, 32.02], [3.77, 5.37, 31.16], [0.01, 9.79, 30.37], [0.01, 7.51, 29.36], [1.9, 6.83, 28.06]], "relaxed_positions_A": [[3.78, 0.95, 6.58], [3.78, 2.56, 7.43], [1.89, 3.06, 7.21], [3.78, 4.52, 7.98], [1.88, 4.89, 8.0], [3.78, 1.63, 8.94], [1.89, 4.5, 10.04], [0.0, 1.14, 10.83], [1.89, 1.54, 10.96], [3.79, 3.02, 11.52], [1.89, 3.39, 11.66], [3.79, 0.11, 12.4], [1.89, 3.05, 13.57], [1.89, 4.9, 14.3], [1.89, 0.14, 14.45], [3.79, 1.62, 15.03], [1.89, 1.99, 15.18], [1.89, 3.83, 15.91], [1.89, 1.65, 17.08], [1.89, 3.5, 17.82], [3.79, 3.86, 17.96], [3.79, 0.22, 18.55], [1.89, 0.59, 18.7], [1.89, 2.43, 19.43], [1.89, 0.25, 20.6], [1.89, 2.1, 21.33], [0.0, 2.46, 21.45], [1.89, 3.94, 22.04], [0.0, 4.33, 22.15], [1.89, 1.0, 22.96], [3.79, 3.86, 24.05], [1.89, 0.61, 24.99], [0.0, 1.0, 25.04], [1.89, 2.45, 25.8], [3.79, 2.96, 25.58], [0.0, 4.58, 26.41], [1.89, 6.07, 6.58], [1.89, 7.68, 7.43], [3.78, 8.18, 7.21], [1.89, 9.64, 7.98], [3.78, 10.01, 8.0], [1.89, 6.75, 8.94], [3.78, 9.62, 10.04], [1.9, 6.26, 10.83], [0.0, 6.66, 10.96], [1.89, 8.14, 11.52], [3.79, 8.51, 11.66], [1.89, 5.23, 12.4], [3.79, 8.17, 13.57], [3.79, 10.02, 14.3], [3.79, 5.26, 14.45], [1.89, 6.74, 15.03], [3.79, 7.11, 15.18], [3.79, 8.95, 15.91], [3.79, 6.77, 17.08], [3.79, 8.62, 17.82], [1.89, 8.99, 17.96], [1.89, 5.34, 18.55], [3.79, 5.71, 18.7], [3.79, 7.55, 19.43], [3.79, 5.38, 20.6], [3.79, 7.22, 21.33], [1.89, 7.58, 21.47], [0.0, 9.06, 22.06], [1.89, 9.47, 22.19], [0.0, 6.1, 22.95], [1.89, 9.01, 24.09], [0.0, 5.75, 24.93], [1.89, 6.12, 24.97], [0.0, 7.57, 25.7], [1.89, 8.06, 25.63], [1.89, 9.7, 26.45], [0.01, 2.18, 54.9], [1.9, 2.35, 53.46], [1.9, 4.65, 52.27], [1.94, 0.36, 51.43], [0.0, 4.79, 50.66], [0.05, 9.21, 50.51], [0.01, 2.41, 49.71], [3.78, 7.1, 49.12], [1.9, 2.16, 48.04], [1.89, 7.6, 47.51], [1.9, 4.52, 47.3], [1.9, 9.97, 46.74], [0.0, 4.85, 45.65], [0.01, 9.64, 45.09], [0.01, 2.48, 44.88], [3.78, 7.27, 44.32], [1.9, 2.15, 43.23], [1.89, 7.6, 42.67], [1.9, 4.52, 42.47], [1.9, 9.97, 41.9], [0.0, 4.85, 40.81], [0.01, 9.64, 40.25], [0.01, 2.48, 40.04], [3.78, 7.27, 39.49], [1.9, 2.15, 38.39], [1.89, 7.6, 37.83], [1.9, 4.52, 37.63], [1.9, 9.97, 37.06], [0.0, 4.85, 35.98], [0.01, 9.63, 35.42], [0.0, 2.55, 35.04], [0.01, 7.27, 34.64], [1.9, 2.03, 33.44], [1.9, 7.49, 32.99], [1.89, 3.81, 31.7], [1.9, 9.88, 32.03], [3.78, 5.39, 31.13], [0.0, 9.83, 30.39], [0.0, 7.57, 29.29], [1.89, 6.79, 28.06]], "largest_force_eV_per_A": 0.04}, "notes_on_the_results": {"warnings": ["InS's bare levels, and so the dipole, are those of its partly filled plane, and may be far from a real surface's. So may the line-up, where the crystals hardly bond.", "The joined cell has rearranged, moving an atom of S in InS by 1.3 Å, and another search could end elsewhere."]}, "run_times": ["structure search with the learned potential PET-MAD and D3 (112 atoms): 211 s on 16 vCPUs (Intel Xeon).", "r²SCAN+rVV10 potentials and edges of a bulk crystal in our DFT code, 2 runs (6 to 8 atoms): 7 to 10 s each on 16 vCPUs (Intel Xeon).", "HSE06 band edges of a bulk crystal in our DFT code, 2 runs (6 to 8 atoms): 8 s each on 16 vCPUs (AMD EPYC).", "r²SCAN+rVV10 relaxation of a slab in our DFT code, 3 runs (40 to 112 atoms): 49 to 324 s each on 16 vCPUs (AMD EPYC).", "r²SCAN+rVV10 single point of a slab in our DFT code, 3 runs (40 to 112 atoms): 27 to 124 s each on 16 vCPUs (AMD EPYC)."]}